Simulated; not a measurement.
{"formula": "Eu2MgReO6", "space_group": "P2_1/c", "property": "Bader charges", "method": {"name": "r²SCAN, with Bader's analysis of the density", "program": "our DFT code", "known_error": "In our tests on over 100 crystals, our DFT code's and VASP's mean charges of an element differed by 0.01 e in the median, and by about 0.3 e at most, in perchlorates, where our DFT code's match a calculation with all the electrons."}, "notes": ["A Bader charge is not an oxidation state: in a salt it's usually smaller, and in an alloy it also counts how the atoms share the space.", "Our own script averages the atoms' charges, and gives any maximum of the density on a bond between two like atoms of a non-metal or metalloid to those atoms.", "Electrons between the atoms, as in an electride, count as an atom's unless the density has a maximum there.", "The values leave out spin–orbit coupling.", "The remaining notes are on the crystal's structure and ground state.", "r²SCAN can make the volume of a compound of divalent Eu 5% too small.", "The magnetic orders were compared without spin–orbit coupling, which is strong on Re, and can change which is lowest.", "r²SCAN can give a metal moments that are too large, or that the real one lacks, and can choose the wrong order."], "caution": "The crystal's structure or ground state is in some doubt; see the notes after the results.", "structure": {"cell": {"a": 5.515, "b": 5.591, "c": 9.588, "beta": 125.27}, "sites": [["Eu", "4e", 0.2426, 0.0387, 0.7497], ["Mg", "2a", 0, 0, 0], ["Re", "2d", 0.5, 0, 0.5], ["O", "4e", 0.1802, 0.2024, 0.4619], ["O", "4e", 0.256, 0.715, 0.4593], ["O", "4e", 0.3318, 0.0189, 0.2563]], "relaxed_in": "r²SCAN", "starting_structure": "a guess, made by putting other elements into another crystal's structure, and relaxing or resizing it with learned potentials"}, "values": {"mean_charges_e": {"Eu": 1.83, "Mg": 1.76, "Re": 2.55, "O": -1.33}, "mean_basin_volumes_Å3": {"Eu": 15.8, "Mg": 4.4, "Re": 9.8, "O": 12.5}}, "ground_state": {"method": "r²SCAN", "program": "our DFT code", "energy_above_hull_meV_per_atom": 0, "magnetic_order": "ferromagnetic"}, "notes_on_the_results": {"notes": ["The remaining notes are on the crystal's structure and ground state.", "Learned potentials relaxed some other structures of this formula and put them higher, and DFT didn't calculate them, so one may still be lower.", "r²SCAN puts europium's filled 4f states too high, which often closes a gap, and then makes its magnetic order unreliable. In that functional the crystal's electrons nearly fill whole bands, so the real one may well be a semiconductor."]}, "run_times": {"this_property": ["Our DFT code, r²SCAN single point with Bader charges (20 atoms, 512 k-points, spin-polarised): 6.8 min on 16 vCPUs (Intel Xeon)."]}}